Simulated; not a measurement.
{"property": "nucleation of a metal on a surface: a small cluster", "metal": "Pt", "atoms": 2, "substrate": "Mo(110), with half a layer of O in threefold hollows (2×1)", "series": ["Pt clusters on Mo(110), with half a layer of O in threefold hollows (2×1), by the number of atoms", "Clusters of 2 atoms on Mo(110), with half a layer of O in threefold hollows (2×1), by the metal", "Clusters of 2 Pt atoms, by the substrate"], "slab": "The slab was cut from the bulk crystal, with 4 atomic layers. The lowest 2 are held at the bulk's places. Its cell has 72 atoms. The pattern of O is borrowed from W(110).", "method": "Plane-wave PAW DFT, with a dipole correction, a 3×3 k-mesh and 0.15 eV of Gaussian smearing, from which the energies are extrapolated to none. r²SCAN+rVV10 (cutoff 570 eV) chose the structures. RPBE (510 eV) and PBEsol (510 eV) relaxed those again wherever they give a value, with no wider search. All are on r²SCAN+rVV10's lattice. In the DFT code each final energy had a search for lower electronic states with collinear spins, which doesn't try every magnetic order. There is no spin–orbit, zero-point or thermal term, and no vibrations were calculated. The free atom is in each method's lowest state, which needn't be the real atom's.", "search": "The learned potentials PET-MAD-S v1.6.0 and PET-OMat-S v1.0.0 (with D3) and a third one relaxed 430 random, grown and altered starts, and any that split or came within 4.3 Å of its periodic image was dropped. r²SCAN+rVV10 at 450 eV on a 2×2 k-mesh shifted off Γ began to relax 8 of their low structures, and went on with 2, of which 1 had the full settings. A potential also chose some of the relaxations' steps, but every structure here ends on DFT's own forces (at most 0.06 eV/Å, or 0.08 in the other relaxed methods).", "definitions": "On the learned potentials most of this metal's clusters break bonds of this surface, so flat and heaped ones aren't compared. The energies are of the lowest structure that was met by relaxing clusters onto the surface, and include any reaction, so the binding against free atoms is only a lower bound. A positive binding is a gain.", "known_errors": "This method missed our own marks against measurements. In r²SCAN+rVV10, dimers' binding on metals had a median error of 47% (0.09 eV; always guessing the measured median gives 34%), too strong in 6 of 14, with the right sign in 10 of 11 changes over 0.1 eV. Lone atoms' binding, nearly all on metals, had a median error of 26% (0.53 eV; always guessing the measured median gives 15%), too strong in 21 of 26, with the right sign in 48 of 62 changes over 0.1 eV. Whether the flat cluster of six is the lower gave the observed wetting in 50 of 59 pairs, and wrongly said 'wets' in 9 and 'does not wet' in 0, while guessing that metals alone are wetted gets 50. No nitride, silica or passivated face was among these. A search of twice the effort from another seed, on 5 random pairs of this sort, ended over 0.1 eV lower for 3 of 10 structures and as much higher for 1 (by at most 0.6 eV, or 4% of that one's binding against free atoms).", "doubts": ["Some of these results are doubtful; see the notes after them."], "energies_eV": {"binding per atom, against lone adatoms": {"r²SCAN+rVV10": 0.18, "RPBE": 0.09, "PBEsol": 0.18}, "energy per atom over the bulk metal": {"r²SCAN+rVV10": 0.25, "RPBE": 0.05, "PBEsol": 0.25}, "binding per atom, against free atoms": {"r²SCAN+rVV10": 5.86, "RPBE": 4.78, "PBEsol": 6.17}}, "agreement_on_the_sign": {"binding per atom, against lone adatoms": "all 3 methods agree"}, "structures_in_r²SCAN+rVV10": {"surface_cell_ang": [[10.89, 0.0], [-3.63, 10.27]], "lowest": {"shape": "a line", "distances_between_neighbours_ang": [2.79], "each_atom's_nearest_in_the_slab_ang": ["Mo 2.53, Mo 2.55, Mo 2.84, Mo 2.87", "Mo 2.50, Mo 2.56, Mo 2.82, Mo 2.84"], "heights_over_the_clean_slab's_highest_atom_but_H_ang": [0.78, 0.76], "slab_bonds_parted": {"Mo–O": 3}, "largest_move_of_a_slab_atom_but_H_ang": 2.56, "bader_charge_e": -1.2, "atoms'_Hirshfeld_moments_muB": [0.0, 0.0], "moment_of_the_cell_muB": 0.0, "work_function_eV": 4.95, "binding_within_the_cluster_lifted_off_and_frozen_eV": 2.36, "binding_of_that_frozen_cluster_to_the_slab_eV": 9.36, "distance_to_its_periodic_image_ang": 8.1, "atoms_from_its_middle_ang": ["Pt -0.43 1.33 0.01", "Pt 0.43 -1.33 -0.01"], "nearest_slab_atoms_ang": ["Mo -0.39 -2.77 -1.88", "Mo 0.47 2.66 -1.94", "Mo -1.35 -0.16 -1.86", "Mo 1.38 0.14 -1.88", "Mo 2.19 -2.54 -1.88", "Mo -2.17 2.44 -1.95", "O 1.89 3.48 -0.74", "O -2.78 -1.11 -0.74", "O 3.67 -1.76 -0.75", "O 2.84 0.94 -0.71", "O -0.98 -4.33 -0.75"]}}, "lone_adatom": {"binding_against_the_free_atom_eV": {"r²SCAN+rVV10": 5.68, "RPBE": 4.69, "PBEsol": 5.99}, "in_r²SCAN+rVV10": {"each_atom's_nearest_in_the_slab_ang": ["Mo 2.52, Mo 2.54, Mo 2.82"], "heights_over_the_clean_slab's_highest_atom_but_H_ang": [0.76], "slab_bonds_parted": {"Mo–O": 2}, "largest_move_of_a_slab_atom_but_H_ang": 2.56, "bader_charge_e": -0.62, "atoms'_Hirshfeld_moments_muB": [0.0], "moment_of_the_cell_muB": 0.0, "work_function_eV": 4.99}}, "free_atom's_unpaired_electrons": {"r²SCAN+rVV10": 2.0, "RPBE": 2.0, "PBEsol": 2.0}, "bulk_metal_cohesive_energy_eV": {"r²SCAN+rVV10": 6.11, "RPBE": 4.83, "PBEsol": 6.41}, "clean_slab_in_r²SCAN+rVV10": {"work_function_eV": 5.16}, "notes_on_the_results": {"doubts": ["Under the lone adatom, a slab atom over 4.5 Å away moved by 2.6 Å, so its energy may include a change of the surface itself.", "Under the lowest cluster, a slab atom over 4.5 Å away moved by 2.6 Å, so its energy may include a change of the surface itself.", "On the learned potentials, bonds of the slab parted under 66% of the clusters of four that were let down on it. Such structures are many, so a lower one may well have been missed, for the lone adatom too.", "The program questioned the state or energy of the free atom in PBEsol (fractionally_occupied_shell)."]}, "run_times": ["relaxations with a learned potential, and not DFT, 3 runs (73 to 74 atoms): 5 to 15 s each on one shared H100.", "search for a cluster's structures on the learned potential PET-MAD-S v1.6.0, 2 runs (73 to 74 atoms): 239 to 555 s each on 8 vCPUs (AMD EPYC).", "search for a cluster's structures on the learned potential PET-OMat-S v1.0.0, 2 runs (73 to 74 atoms): 514 to 780 s each on 8 vCPUs (AMD EPYC, Intel Xeon).", "r²SCAN+rVV10 points of a first look at a cluster, in the DFT code, 6 runs (73 to 74 atoms): 10 to 15 s each on one H100.", "r²SCAN+rVV10 points of a first look at a cluster (first steps chosen on PET-MAD-S v1.6.0, corrected to them), in the DFT code, 2 runs (74 atoms): 19 to 20 s each on one H100.", "r²SCAN+rVV10 points of a first look at a cluster (first steps chosen on PET-OMat-S v1.0.0, corrected to them), in the DFT code, 2 runs (73 to 74 atoms): 26 to 32 s each on one H100.", "r²SCAN+rVV10 points that relax a cluster (first steps chosen on PET-MAD-S v1.6.0, corrected to them), in the DFT code (74 atoms): 31 s on one H100.", "r²SCAN+rVV10 points that relax a cluster, with the search for lower states (first steps chosen on PET-MAD-S v1.6.0, corrected to them), in the DFT code (74 atoms): 84 s on one H100.", "RPBE points that relax a cluster, with the search for lower states (first steps chosen on PET-MAD-S v1.6.0, corrected to them), in the DFT code (74 atoms): 40 s on one H100.", "PBEsol points that relax a cluster, with the search for lower states (first steps chosen on PET-MAD-S v1.6.0, corrected to them), in the DFT code (74 atoms): 37 s on one H100.", "r²SCAN+rVV10 single points of a cluster lifted off its slab, with the search for lower states, in the DFT code (2 atoms): 17 s on one H100.", "r²SCAN+rVV10 relaxation of a clean slab (72 atoms): 692 s on 16 vCPUs (AMD EPYC).", "test of whether clusters break a slab's bonds, on the learned potential PET-MAD-S v1.6.0 (76 atoms): 213 s on 4 vCPUs (AMD EPYC).", "test of whether clusters break a slab's bonds, on the learned potential PET-OMat-S v1.0.0 (76 atoms): 298 s on 4 vCPUs (AMD EPYC).", "drawing of a cluster's random starts, 5 runs (73 to 75 atoms): 3 s each on 4 vCPUs (AMD EPYC).", "r²SCAN+rVV10 points that relax a cluster (first steps chosen on PET-OMat-S v1.0.0, corrected to them), in the DFT code (73 atoms): 30 s on one H100.", "r²SCAN+rVV10 points that relax a cluster, with the search for lower states (first steps chosen on PET-OMat-S v1.0.0, corrected to them), in the DFT code (73 atoms): 81 s on one H100.", "RPBE relaxation of a clean slab, 2 runs (72 atoms): 84 to 401 s each on 16 vCPUs (AMD EPYC).", "RPBE points that relax a cluster, with the search for lower states (first steps chosen on PET-OMat-S v1.0.0, corrected to them), in the DFT code (73 atoms): 45 s on one H100.", "PBEsol relaxation of a clean slab, 2 runs (72 atoms): 57 to 295 s each on 16 vCPUs (AMD EPYC).", "PBEsol points that relax a cluster, with the search for lower states (first steps chosen on PET-OMat-S v1.0.0, corrected to them), in the DFT code (73 atoms): 50 s on one H100.", "r²SCAN+rVV10 single point of a clean slab, with the search for lower states, in the DFT code (72 atoms): 1,004 s on 16 vCPUs (Intel Xeon).", "r²SCAN+rVV10 states of a free atom in the DFT code (1 atoms): 323 s on 8 vCPUs (AMD EPYC).", "r²SCAN+rVV10 relaxation of a bulk metal in the DFT code (1 atoms): 10 s on 8 vCPUs (AMD EPYC).", "RPBE single point of a clean slab, with the search for lower states, in the DFT code (72 atoms): 368 s on 16 vCPUs (AMD EPYC).", "RPBE states of a free atom in the DFT code (1 atoms): 31 s on 8 vCPUs (AMD EPYC).", "RPBE relaxation of a bulk metal in the DFT code (1 atoms): 9 s on 8 vCPUs (AMD EPYC).", "PBEsol single point of a clean slab, with the search for lower states, in the DFT code (72 atoms): 280 s on 16 vCPUs (AMD EPYC).", "PBEsol states of a free atom in the DFT code (1 atoms): 22 s on 8 vCPUs (AMD EPYC).", "PBEsol relaxation of a bulk metal in the DFT code (1 atoms): 7 s on 8 vCPUs (AMD EPYC)."]}